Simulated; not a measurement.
{"formula": "MgZr2F10", "space_group": "C2/c", "property": "orbital make-up of the electronic states", "method": {"name": "r²SCAN, with Löwdin's projections of the states", "program": "our DFT code", "known_error": "In our tests on 61 crystals, our DFT code and VASP agreed within 0.05 eV on a centre and 1 point on a share nine times in ten, but another choice of orbitals often changes a share by 10 to 60% of itself, and typically moves a centre by 0.1 eV, or by 0.3 for an early metal's d and 0.7 for a metal's p."}, "notes": ["Our DFT code projects the states on free atoms' orbitals, made orthogonal by Löwdin's method, and our own script averages over energy, so counts and shares are approximate.", "A shell's centre is the mean energy of the middle 80% of its filled states, over all its element's atoms, and its marks are the means around their 10% and 90% points. Its count includes its share of the bonds, so a formally empty shell has one too.", "What a shell has below the lowest energy that is counted, as in the 2s bands of N, O and F, is left out, so its count can be short.", "Energies are from the valence-band top, and states are counted down to −12 eV. A shell may have gaps between its marks, so its centre is a mean and needn't be a level. Weight in a distant band can pull a mark far out, and the centre too.", "The shares of the highest filled and the lowest empty state are means over any states that are degenerate with them. Those within 0.3 eV can differ, since a flatter band nearby can outweigh that state.", "The rest of the states lies in shells that aren't named, such as most elements' outer s, or in no orbital, as between the atoms. Most metals' empty p shells aren't projected on, so their neighbours' counts and shares take in part of that weight.", "The remaining notes are on the crystal's structure and ground state.", "The gap of a halide in r²SCAN is typically 25 to 35% too narrow, by our tests."], "structure": {"cell": {"a": 5.231, "b": 15.962, "c": 8.64, "beta": 107.22}, "sites": [["Mg", "4e", 0, 0.0581, 0.25], ["Zr", "8f", 0.1744, 0.353, 0.0574], ["F", "4e", 0, 0.3384, 0.25], ["F", "4e", 0, 0.8162, 0.25], ["F", "8f", 0.0898, 0.2237, 0.0562], ["F", "8f", 0.1707, 0.0727, 0.0814], ["F", "8f", 0.1826, 0.3712, 0.6022], ["F", "8f", 0.2394, 0.4637, 0.1743]], "relaxed_in": "r²SCAN", "starting_structure": "a guess, made by putting other elements into another crystal's structure, and relaxing or resizing it with learned potentials"}, "values": {"filled_shells": {"Zr 4d": {"electrons_per_atom": 1.4, "centre_eV": -2.87, "lower_mark_eV": -3.8, "upper_mark_eV": -1.4}, "F 2p": {"electrons_per_atom": 5.6, "centre_eV": -1.65, "lower_mark_eV": -3.3, "upper_mark_eV": -0.3}}, "shares_within_0.3_eV_of_the_valence_band_top_percent": {"F 2p": 99, "the rest": 1}, "shares_within_0.3_eV_of_the_conduction_band_bottom_percent": {"Zr 4d": 87, "F 2p": 11, "the rest": 3}, "shares_of_the_highest_filled_state_percent": {"F 2p": 99, "Zr 4d": 1, "the rest": 1}, "shares_of_the_lowest_empty_state_percent": {"Zr 4d": 88, "F 2p": 10, "the rest": 3}}, "ground_state": {"method": "r²SCAN", "program": "our DFT code", "energy_above_hull_meV_per_atom": 43, "magnetic_order": "none"}, "run_times": {"this_property": ["Our DFT code, r²SCAN single point with density of states (26 atoms, 108 k-points, 1,008-point k-mesh for the density of states): 75 s on 16 vCPUs (AMD EPYC)."]}}